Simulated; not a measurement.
{"material": "P-3m1 La₂O₃(0001) on P2₁ Te₂O₅(001)", "family": "junctions of semiconductors and insulators", "design": {"substrate": "Te2O5", "film": "La2O3", "fit": 1}, "method": "One abrupt interface between two stoichiometric slabs in vacuum, at 0 K, with the film strained to the substrate. Indices are on the axes of each space group's standard setting. Each crystal was relaxed beforehand in r²SCAN+rVV10 in VASP. The learned potential PET-MAD ranked its faces and endings, and with D3 chose the arrangement, and but for magnetic metals and some other magnets set the film's thinning and inner displacements and each slab's far face, which DFT holds as they are. r²SCAN+rVV10 in our DFT code (PAW, 480 eV, dipole correction) relaxed up to 6 Å on each side of the interface, and the same atoms of each slab alone, for up to three pairs of endings. The values are those of the pair with the highest work of separation less the cost of its two cuts, which is the potential's less what the bare slabs gain in DFT. Band edges are those of the unstrained bulk crystals in HSE06, plus any spin–orbit shift from r²SCAN in VASP, lined up by the atoms' potentials in each slab's middle, and followed to the interface along any field there.", "check_against_measurements": {"summary": "The valence offsets were compared with published measurements on 103 pairs, whatever face was measured, and the conduction offsets on 40, many of them derived from measured gaps. They were 0.91 and 0.93 eV off (root mean square). Half of the valence offsets were within 0.38 eV, but 19 missed by over 1 eV, and the worst by 3.9 eV. Sorted afterwards, those with a face that is said to be made neutral by a partly filled plane, or with a warning of a field, did no better than predicting no change, and those with a gap of over 6 eV were about 1.2 eV off. The work and the dipole are unchecked. About a fifth of the library was added after this comparison: most of its magnets, ordered alloys and semimetals, every crystal of over 24 atoms, and those with Pr, Nd or a noble gas.", "properties": {"valence offset": {"bar": "missed, with a mean error in a change of 0.92 eV, against a bar of 0.35 and 1.76 for predicting no change", "least_change_taken_as_resolved": "0.95 eV"}, "conduction offset": {"bar": "missed, with a mean error in a change of 0.70 eV, against a bar of 0.35 and 1.42 for predicting no change", "least_change_taken_as_resolved": "0.95 eV"}}}, "warnings": ["Nothing tests how far the two crystals would react in time, or whether this interface could be grown. Other faces, endings or oxygen contents can give very different values."], "caution": "Some of these results are doubtful; see the notes after them.", "substrate": {"formula": "Te2O5", "space_group": "P2_1", "lattice_lengths_A": [5.371, 4.681, 7.903], "face": "(001)", "cells_in_the_ending": 1, "outer_planes_before_relaxing": "O, Te at 0.8 Å, O₂ at 2.1 Å, O₂ at 3.0 Å (the cut goes through a plane of O₂, and leaves it partly filled, with O)", "on_the_relaxed_bare_face": "each element's outermost atom lies at a depth of 0.0 Å for O and 0.8 Å for Te", "hse06_gap_eV": 3.33, "r2scan_rvv10_gap_without_spin_orbit_coupling_eV": 2.56, "spin_orbit_coupling_included": true, "bare_ionisation_energy_eV": 8.28, "bare_electron_affinity_eV": 4.94}, "film": {"formula": "La2O3", "space_group": "P-3m1", "lattice_lengths_A": [3.924, 3.924, 6.077], "face": "(0001)", "cells_in_the_ending": 1, "outer_planes_before_relaxing": "O, La at 0.7 Å, O at 2.1 Å", "on_the_relaxed_bare_face": "each element's outermost atom lies at a depth of 0.0 Å for O and 0.6 Å for La", "note": "The lattice lengths are the unstrained crystal's, and the bare levels the strained film's.", "hse06_gap_eV": 5.27, "r2scan_rvv10_gap_without_spin_orbit_coupling_eV": 4.18, "spin_orbit_coupling_included": true, "bare_ionisation_energy_eV": 5.97, "bare_electron_affinity_eV": 0.69}, "fit": "7 cells of La₂O₃(0001) on 4 of Te₂O₅(001), with [1-540] along [100], in 100.6 Å² and 273 atoms; the film is strained by +4.1% and +3.5% in the plane and −5.1% along its normal", "values": {"valence_offset_eV": 0.55, "conduction_offset_eV": 2.49, "work_of_separation_J_per_m2": 1.15, "shortest_distance_across_A": 1.92, "interface_dipole_eV": -1.76, "alignment": "staggered (type II), with the lower conduction edge in Te₂O₅ and the higher valence edge in La₂O₃"}, "standard_errors": {}, "definitions": {"valence_offset_eV": "The film's valence edge less the substrate's.", "conduction_offset_eV": "The film's conduction edge less the substrate's.", "work_of_separation_J_per_m2": "The energy to part the interface into two relaxed slabs, with the film still strained.", "shortest_distance_across_A": "The shortest distance between an atom of the substrate and one of the film.", "interface_dipole_eV": "How far joining raises the film's levels against the substrate's, from where a common vacuum level puts them."}, "search": ["the learned potential PET-MAD, with D3's dispersion, relaxed 32 placings, and has a work of separation of 1.35 J/m² for this one", "Te₂O₅ ends, before relaxing and in one cell of its face, in O, Te at 0.8 Å, O₂ at 2.1 Å, O₂ at 3.0 Å (the cut goes through a plane of O₂, and leaves it partly filled, with O)", "La₂O₃ ends, before relaxing and in one cell of its face, in O, La at 0.7 Å, O at 2.1 Å"], "other_endings": [], "bonding": "shortest distance across 1.92 Å (O–Te, the film's atom first); contacts within 1.17 times their covalent radii and 0.7 Å of both atoms' shortest: O–Te 3.0 per nm² at 1.92–2.01 Å, La–O 9.0 per nm² at 2.45–2.86 Å", "structure": {"cell_A": [[0.0, 10.741, 0.0], [-9.362, -5.371, 0.0], [0.0, 0.0, 53.76]], "symbols": "O Te O O O O Te Te O O O O Te O O Te O O O O Te Te O O O O Te O O Te O O O O Te Te O O O O Te O O Te O O O O Te Te O O O O Te O O Te O O O O Te Te O O O O Te O O Te O O O O Te Te O O O O Te O O Te O O O O Te Te O O O O Te O O Te O O O O Te Te O O O O Te O O Te O O O O Te Te O O O O Te O O Te O O O O Te Te O O O O Te O O Te O O O O Te Te O O O O Te O O Te O O O O Te Te O O O O Te O O La O La O O La O La O O La O La O O La O La O O La O La O O La O La O O La O La O O La O La O O La O La O O La O La O O La O La O O La O La O O La O La O O La O La O O La O La O O La O La O O La O La O O La O La O O La O La O O La O La O O La O La O", "substrate_atoms": 168, "positions_from_the_learned_potential_A": [[-2.92, 0.84, 6.89], [-4.41, 1.3, 7.77], [-3.73, 2.68, 9.0], [-4.26, 5.3, 9.15], [-1.68, 1.24, 9.97], [-1.61, 3.91, 10.01], [-2.85, 2.62, 10.68], [-0.53, 5.28, 10.83], [-3.95, 3.98, 11.5], [-4.0, 1.3, 11.53], [-1.89, 2.54, 12.34], [-1.36, 5.24, 12.53], [-2.33, 1.25, 13.7], [-0.69, 1.57, 14.54], [-3.03, 2.97, 14.64], [-4.67, 3.29, 15.47], [-3.7, 4.67, 16.65], [-4.24, 2.01, 16.84], [-1.62, 3.3, 17.64], [-1.63, 0.62, 17.68], [-2.85, 4.66, 18.31], [-0.5, 1.94, 18.5], [-3.97, 0.62, 19.13], [-3.96, 3.31, 19.17], [-1.9, 4.59, 19.97], [-1.36, 1.94, 20.15], [-2.33, 3.32, 21.33], [-0.69, 3.63, 22.17], [-3.03, 5.04, 22.27], [-4.67, 5.35, 23.1], [-3.74, 1.32, 24.37], [-4.3, 4.06, 24.5], [-1.8, 5.17, 25.32], [-1.51, 2.39, 25.31], [-2.9, 1.25, 26.05], [-0.58, 3.87, 26.1], [-3.83, 2.79, 26.82], [-4.23, 0.05, 26.88], [-2.0, 1.13, 27.7], [-1.34, 3.79, 27.78], [-2.22, -0.32, 29.14], [-1.05, 0.88, 30.04], [-2.92, 6.21, 6.89], [-4.41, 6.67, 7.77], [-3.73, 8.05, 9.0], [-4.26, -0.07, 9.15], [-1.68, 6.61, 9.97], [-1.61, 9.28, 10.01], [-2.85, 7.99, 10.68], [-0.53, -0.09, 10.83], [-3.95, -1.39, 11.5], [-4.0, 6.67, 11.53], [-1.89, 7.91, 12.34], [-1.36, -0.13, 12.53], [-2.33, 6.62, 13.7], [-0.69, 6.94, 14.54], [-3.03, 8.34, 14.64], [-4.67, -2.08, 15.47], [-3.7, -0.7, 16.65], [-4.24, 7.38, 16.84], [-1.62, 8.67, 17.64], [-1.63, 5.99, 17.68], [-2.85, -0.71, 18.31], [-0.5, 7.31, 18.5], [-3.97, 5.99, 19.13], [-3.96, -2.06, 19.17], [-1.9, -0.78, 19.97], [-1.36, 7.31, 20.15], [-2.33, 8.69, 21.33], [-0.69, 9.0, 22.17], [-3.03, -0.33, 22.27], [-4.67, -0.02, 23.1], [-3.68, 6.73, 24.36], [-4.25, -1.31, 24.44], [-1.89, -0.3, 25.38], [-1.4, 7.77, 25.5], [-2.85, 6.63, 26.04], [-0.52, 9.34, 26.16], [-3.76, 8.18, 26.8], [-4.18, 5.46, 26.85], [-2.03, 6.46, 27.83], [-1.17, 9.22, 27.99], [-2.64, 5.0, 28.98], [-1.14, 4.84, 30.14], [-7.6, 6.21, 6.89], [-9.09, -4.07, 7.77], [-8.41, -2.69, 9.0], [-8.94, -0.07, 9.15], [-6.36, 6.61, 9.97], [-6.29, -1.46, 10.01], [-7.53, -2.75, 10.68], [-5.21, -0.09, 10.83], [-8.63, -1.39, 11.5], [-8.69, -4.07, 11.53], [-6.57, -2.83, 12.34], [-6.04, -0.13, 12.53], [-7.01, 6.62, 13.7], [-5.37, 6.94, 14.54], [-7.71, -2.4, 14.64], [-9.35, -2.08, 15.47], [-8.38, -0.7, 16.65], [-8.92, -3.36, 16.84], [-6.3, -2.07, 17.64], [-6.31, 5.99, 17.68], [-7.53, -0.71, 18.31], [-5.19, 7.31, 18.5], [-8.65, -4.75, 19.13], [-8.64, -2.06, 19.17], [-6.58, -0.78, 19.97], [-6.04, -3.43, 20.15], [-7.01, -2.05, 21.33], [-5.37, -1.74, 22.17], [-7.71, -0.33, 22.27], [-9.35, -0.02, 23.1], [-8.33, -4.01, 24.28], [-8.95, -1.32, 24.46], [-6.52, -0.26, 25.41], [-6.1, -2.95, 25.37], [-7.52, -4.1, 25.98], [-5.15, -1.45, 26.11], [-8.47, -2.58, 26.76], [-8.91, 5.51, 26.76], [-6.69, 6.45, 27.68], [-5.94, -1.65, 27.88], [-7.4, 5.01, 28.94], [-7.19, 6.43, 30.23], [-7.6, 0.84, 6.89], [-9.09, 1.3, 7.77], [-8.41, 2.68, 9.0], [-8.94, 5.3, 9.15], [-6.36, 1.24, 9.97], [-6.29, 3.91, 10.01], [-7.53, 2.62, 10.68], [-5.21, 5.28, 10.83], [-8.63, 3.98, 11.5], [-8.69, 1.3, 11.53], [-6.57, 2.54, 12.34], [-6.04, 5.24, 12.53], [-7.01, 1.25, 13.7], [-5.37, 1.57, 14.54], [-7.71, 2.97, 14.64], [-9.35, 3.29, 15.47], [-8.38, 4.67, 16.65], [-8.92, 2.01, 16.84], [-6.3, 3.3, 17.64], [-6.31, 0.62, 17.68], [-7.53, 4.66, 18.31], [-5.19, 1.94, 18.5], [-8.65, 0.62, 19.13], [-8.64, 3.31, 19.17], [-6.58, 4.59, 19.97], [-6.04, 1.94, 20.15], [-7.01, 3.32, 21.33], [-5.37, 3.63, 22.17], [-7.71, 5.04, 22.27], [-9.35, 5.35, 23.1], [-8.35, 1.36, 24.34], [-8.98, 4.05, 24.48], [-6.51, 5.1, 25.33], [-6.12, 2.38, 25.5], [-7.58, 1.27, 26.04], [-5.22, 3.95, 26.2], [-8.46, 2.83, 26.82], [-8.88, 0.04, 26.81], [-6.83, 1.03, 27.91], [-5.96, 3.89, 27.98], [-7.34, -0.65, 28.7], [-6.32, -0.42, 30.28], [-2.51, 2.91, 46.87], [-0.28, 2.14, 46.35], [-0.73, 4.44, 44.9], [-2.5, 2.89, 43.52], [-0.28, 2.13, 42.91], [-2.5, 2.89, 41.15], [-0.27, 2.13, 40.55], [-0.71, 4.43, 39.15], [-2.5, 2.89, 37.74], [-0.27, 2.13, 37.15], [-2.5, 2.92, 35.37], [-0.42, 1.98, 34.69], [-1.76, 4.69, 32.87], [-2.15, 2.71, 31.49], [-0.1, 2.22, 32.3], [-9.2, 5.21, 46.87], [-6.97, 4.44, 46.35], [-7.42, -4.0, 44.9], [-9.19, 5.19, 43.52], [-6.96, 4.44, 42.91], [-9.18, 5.2, 41.15], [-6.96, 4.43, 40.55], [-7.4, -4.01, 39.15], [-9.18, 5.19, 37.74], [-6.96, 4.43, 37.15], [-9.16, 5.24, 35.45], [-6.97, 4.34, 34.73], [-7.32, 5.84, 33.08], [-9.16, 5.16, 31.84], [-6.78, 3.93, 30.51], [-3.85, -0.93, 46.87], [-1.62, 9.04, 46.35], [-2.07, 0.61, 44.9], [-3.84, -0.94, 43.52], [-1.61, 9.04, 42.91], [-3.84, -0.94, 41.15], [-1.61, 9.04, 40.55], [-2.05, 0.59, 39.15], [-3.83, -0.95, 37.74], [-1.61, 9.03, 37.15], [-3.87, -0.95, 35.44], [-1.6, 9.06, 34.72], [-2.07, 0.45, 33.43], [-3.96, -1.08, 31.8], [-1.7, 9.14, 30.71], [-6.52, 2.14, 46.87], [-4.3, 1.37, 46.35], [-4.74, 3.68, 44.9], [-6.51, 2.12, 43.52], [-4.29, 1.37, 42.91], [-6.51, 2.13, 41.15], [-4.28, 1.36, 40.55], [-4.73, 3.66, 39.15], [-6.51, 2.12, 37.74], [-4.28, 1.36, 37.15], [-6.52, 2.04, 35.38], [-4.24, 1.35, 34.7], [-5.07, 3.5, 33.05], [-6.08, 1.85, 31.55], [-3.92, 1.26, 31.04], [-1.18, 6.74, 46.87], [-8.31, 0.6, 46.35], [-8.75, 2.91, 44.9], [-1.16, 6.73, 43.52], [-8.3, 0.6, 42.91], [-1.16, 6.73, 41.15], [-8.3, 0.6, 40.55], [-8.74, 2.89, 39.15], [-1.16, 6.73, 37.74], [-8.29, 0.59, 37.15], [-1.12, 6.67, 35.4], [-8.33, 0.78, 34.62], [-9.08, 3.19, 33.3], [-1.28, 6.74, 31.73], [-8.28, 0.57, 32.25], [-5.19, 5.98, 46.87], [-2.96, 5.21, 46.35], [-3.4, 7.51, 44.9], [-5.17, 5.96, 43.52], [-2.95, 5.2, 42.91], [-5.17, 5.96, 41.15], [-2.95, 5.2, 40.55], [-3.39, 7.5, 39.15], [-5.17, 5.96, 37.74], [-2.94, 5.2, 37.15], [-5.18, 6.01, 35.33], [-2.95, 5.26, 34.71], [-2.99, 7.68, 33.27], [-5.43, 5.76, 31.72], [-3.4, 6.2, 30.35], [-7.86, -1.7, 46.87], [-5.63, -2.46, 46.35], [-6.08, -0.16, 44.9], [-7.85, -1.71, 43.52], [-5.63, -2.47, 42.91], [-7.85, -1.71, 41.15], [-5.62, -2.47, 40.55], [-6.06, -0.18, 39.15], [-7.85, -1.71, 37.74], [-5.62, -2.48, 37.15], [-7.85, -1.7, 34.68], [-5.48, -2.46, 34.71], [-5.49, 0.03, 33.17], [-7.71, -1.68, 32.03], [-5.65, -2.66, 32.29]], "relaxed_positions_A": [[-2.92, 0.84, 6.89], [-4.41, 1.3, 7.77], [-3.73, 2.68, 9.0], [-4.26, 5.3, 9.15], [-1.68, 1.24, 9.97], [-1.61, 3.91, 10.01], [-2.85, 2.62, 10.68], [-0.53, 5.28, 10.83], [-3.95, 3.98, 11.5], [-4.0, 1.3, 11.53], [-1.89, 2.54, 12.34], [-1.36, 5.24, 12.53], [-2.33, 1.25, 13.7], [-0.69, 1.57, 14.54], [-3.03, 2.97, 14.64], [-4.67, 3.29, 15.47], [-3.7, 4.67, 16.65], [-4.24, 2.01, 16.84], [-1.62, 3.3, 17.64], [-1.63, 0.62, 17.68], [-2.85, 4.66, 18.31], [-0.5, 1.94, 18.5], [-3.97, 0.62, 19.13], [-3.96, 3.31, 19.17], [-1.9, 4.59, 19.97], [-1.36, 1.94, 20.15], [-2.33, 3.32, 21.33], [-0.69, 3.63, 22.17], [-3.03, 5.04, 22.27], [-4.67, 5.35, 23.1], [-3.73, 1.3, 24.35], [-4.28, 4.05, 24.46], [-1.74, 5.22, 25.23], [-1.56, 2.45, 25.23], [-2.87, 1.26, 26.02], [-0.59, 3.88, 26.06], [-3.89, 2.73, 26.77], [-4.16, 0.02, 26.82], [-1.97, 1.14, 27.65], [-1.41, 3.84, 27.68], [-2.15, -0.33, 29.14], [-1.03, 0.91, 29.99], [-2.92, 6.21, 6.89], [-4.41, 6.67, 7.77], [-3.73, 8.05, 9.0], [-4.26, -0.07, 9.15], [-1.68, 6.61, 9.97], [-1.61, 9.28, 10.01], [-2.85, 7.99, 10.68], [-0.53, -0.09, 10.83], [-3.95, -1.39, 11.5], [-4.0, 6.67, 11.53], [-1.89, 7.91, 12.34], [-1.36, -0.13, 12.53], [-2.33, 6.62, 13.7], [-0.69, 6.94, 14.54], [-3.03, 8.34, 14.64], [-4.67, -2.08, 15.47], [-3.7, -0.7, 16.65], [-4.24, 7.38, 16.84], [-1.62, 8.67, 17.64], [-1.63, 5.99, 17.68], [-2.85, -0.71, 18.31], [-0.5, 7.31, 18.5], [-3.97, 5.99, 19.13], [-3.96, -2.06, 19.17], [-1.9, -0.78, 19.97], [-1.36, 7.31, 20.15], [-2.33, 8.69, 21.33], [-0.69, 9.0, 22.17], [-3.03, -0.33, 22.27], [-4.67, -0.02, 23.1], [-3.68, 6.73, 24.3], [-4.27, -1.34, 24.43], [-1.79, -0.23, 25.31], [-1.48, 7.86, 25.4], [-2.84, 6.64, 25.97], [-0.51, 9.34, 26.13], [-3.82, 8.12, 26.76], [-4.12, 5.43, 26.78], [-2.0, 6.52, 27.71], [-1.18, 9.23, 27.92], [-2.66, 5.16, 28.95], [-1.11, 4.99, 30.02], [-7.6, 6.21, 6.89], [-9.09, -4.07, 7.77], [-8.41, -2.69, 9.0], [-8.94, -0.07, 9.15], [-6.36, 6.61, 9.97], [-6.29, -1.46, 10.01], [-7.53, -2.75, 10.68], [-5.21, -0.09, 10.83], [-8.63, -1.39, 11.5], [-8.69, -4.07, 11.53], [-6.57, -2.83, 12.34], [-6.04, -0.13, 12.53], [-7.01, 6.62, 13.7], [-5.37, 6.94, 14.54], [-7.71, -2.4, 14.64], [-9.35, -2.08, 15.47], [-8.38, -0.7, 16.65], [-8.92, -3.36, 16.84], [-6.3, -2.07, 17.64], [-6.31, 5.99, 17.68], [-7.53, -0.71, 18.31], [-5.19, 7.31, 18.5], [-8.65, -4.75, 19.13], [-8.64, -2.06, 19.17], [-6.58, -0.78, 19.97], [-6.04, -3.43, 20.15], [-7.01, -2.05, 21.33], [-5.37, -1.74, 22.17], [-7.71, -0.33, 22.27], [-9.35, -0.02, 23.1], [-8.35, -4.04, 24.31], [-8.95, -1.33, 24.44], [-6.45, -0.2, 25.36], [-6.18, -2.88, 25.35], [-7.52, -4.1, 26.0], [-5.16, -1.44, 26.1], [-8.52, -2.62, 26.73], [-8.81, 5.43, 26.78], [-6.67, 6.51, 27.71], [-5.96, -1.57, 27.84], [-7.22, 5.12, 29.06], [-7.13, 6.55, 30.34], [-7.6, 0.84, 6.89], [-9.09, 1.3, 7.77], [-8.41, 2.68, 9.0], [-8.94, 5.3, 9.15], [-6.36, 1.24, 9.97], [-6.29, 3.91, 10.01], [-7.53, 2.62, 10.68], [-5.21, 5.28, 10.83], [-8.63, 3.98, 11.5], [-8.69, 1.3, 11.53], [-6.57, 2.54, 12.34], [-6.04, 5.24, 12.53], [-7.01, 1.25, 13.7], [-5.37, 1.57, 14.54], [-7.71, 2.97, 14.64], [-9.35, 3.29, 15.47], [-8.38, 4.67, 16.65], [-8.92, 2.01, 16.84], [-6.3, 3.3, 17.64], [-6.31, 0.62, 17.68], [-7.53, 4.66, 18.31], [-5.19, 1.94, 18.5], [-8.65, 0.62, 19.13], [-8.64, 3.31, 19.17], [-6.58, 4.59, 19.97], [-6.04, 1.94, 20.15], [-7.01, 3.32, 21.33], [-5.37, 3.63, 22.17], [-7.71, 5.04, 22.27], [-9.35, 5.35, 23.1], [-8.35, 1.34, 24.29], [-8.95, 4.05, 24.46], [-6.43, 5.18, 25.28], [-6.2, 2.46, 25.39], [-7.57, 1.29, 25.98], [-5.21, 3.95, 26.15], [-8.53, 2.75, 26.77], [-8.83, 0.02, 26.73], [-6.83, 1.07, 27.81], [-6.01, 3.9, 27.83], [-7.39, -0.58, 28.63], [-6.47, -0.24, 30.21], [-2.34, 2.86, 46.91], [-0.11, 2.09, 46.38], [-0.56, 4.39, 44.94], [-2.33, 2.84, 43.56], [-0.11, 2.08, 42.95], [-2.33, 2.84, 41.19], [-0.1, 2.08, 40.59], [-0.55, 4.38, 39.19], [-2.33, 2.84, 37.78], [-0.1, 2.08, 37.19], [-2.32, 2.86, 35.28], [-0.13, 1.95, 34.78], [-2.64, 4.86, 32.45], [-2.15, 2.83, 31.39], [-0.17, 2.42, 32.39], [-9.03, 5.16, 46.91], [-6.8, 4.39, 46.38], [-7.25, -4.05, 44.94], [-9.02, 5.14, 43.56], [-6.79, 4.38, 42.95], [-9.02, 5.14, 41.19], [-6.79, 4.38, 40.59], [-7.23, -4.06, 39.19], [-9.01, 5.14, 37.78], [-6.79, 4.38, 37.19], [-9.05, 5.17, 35.48], [-6.86, 4.36, 34.73], [-7.29, 6.18, 33.24], [-9.14, 5.29, 31.94], [-6.19, 4.14, 30.39], [-3.68, -0.98, 46.91], [-1.45, 8.99, 46.38], [-1.9, 0.56, 44.94], [-3.67, -1.0, 43.56], [-1.45, 8.99, 42.95], [-3.67, -0.99, 41.19], [-1.44, 8.99, 40.59], [-1.88, 0.54, 39.19], [-3.66, -1.0, 37.78], [-1.44, 8.98, 37.19], [-3.72, -0.97, 35.38], [-1.39, 8.96, 34.78], [-1.82, 0.14, 33.26], [-3.68, -0.98, 32.05], [-1.61, 9.16, 30.63], [-6.36, 2.09, 46.91], [-4.13, 1.32, 46.38], [-4.57, 3.62, 44.94], [-6.34, 2.07, 43.56], [-4.12, 1.32, 42.95], [-6.34, 2.08, 41.19], [-4.12, 1.31, 40.59], [-4.56, 3.61, 39.19], [-6.34, 2.07, 37.78], [-4.11, 1.31, 37.19], [-6.33, 2.06, 35.45], [-4.17, 1.33, 34.77], [-5.26, 3.55, 33.09], [-6.11, 1.94, 31.69], [-3.93, 1.35, 31.37], [-1.01, 6.69, 46.91], [-8.14, 0.55, 46.38], [-8.58, 2.86, 44.94], [-0.99, 6.68, 43.56], [-8.13, 0.55, 42.95], [-0.99, 6.68, 41.19], [-8.13, 0.55, 40.59], [-8.57, 2.84, 39.19], [-0.99, 6.68, 37.78], [-8.13, 0.54, 37.19], [-0.92, 6.57, 35.34], [-8.03, 0.61, 34.69], [-8.76, 3.25, 33.15], [-1.23, 6.76, 31.71], [-8.6, 0.21, 32.42], [-5.02, 5.93, 46.91], [-2.79, 5.16, 46.38], [-3.24, 7.46, 44.94], [-5.0, 5.91, 43.56], [-2.78, 5.15, 42.95], [-5.0, 5.91, 41.19], [-2.78, 5.15, 40.59], [-3.22, 7.44, 39.19], [-5.0, 5.91, 37.78], [-2.78, 5.15, 37.19], [-4.95, 5.96, 35.3], [-2.78, 5.2, 34.76], [-2.78, 7.73, 33.23], [-5.1, 5.82, 31.86], [-3.4, 6.45, 30.15], [-7.69, -1.75, 46.91], [-5.46, -2.52, 46.38], [-5.91, -0.21, 44.94], [-7.68, -1.76, 43.56], [-5.46, -2.52, 42.95], [-7.68, -1.76, 41.19], [-5.45, -2.52, 40.59], [-5.9, -0.23, 39.19], [-7.68, -1.76, 37.78], [-5.45, -2.53, 37.19], [-7.7, -1.78, 35.11], [-5.41, -2.51, 34.78], [-5.7, 0.09, 33.3], [-7.54, -1.84, 31.91], [-5.41, -2.59, 32.31]], "largest_force_eV_per_A": 0.072}, "notes_on_the_results": {"warnings": ["Te₂O₅'s bare levels, and so the dipole, are those of its partly filled plane, and may be far from a real surface's. So may the line-up, where the crystals hardly bond.", "In the slab of La₂O₃, the elements' potentials have shifted from the bulk's by amounts that differ by 0.30 eV, and their mean places its edges.", "The joined cell has rearranged, moving an atom of O in Te₂O₅ by 2.0 Å and an atom of O in La₂O₃ by 2.4 Å, and another search could end elsewhere.", "The crystals have begun to react or mix, and the values include that. These atoms have lost at least half of their shortest bonds to their own crystal, and are bonded to the other: 1 La of La₂O₃ (from O to O)."]}, "run_times": ["structure search with the learned potential PET-MAD and D3 (273 atoms): 1,166 s on 16 vCPUs (AMD EPYC).", "r²SCAN+rVV10 potentials and edges of a bulk crystal in our DFT code, 2 runs (5 to 14 atoms): 6 to 13 s each on 16 vCPUs (AMD EPYC).", "HSE06 band edges of a bulk crystal in our DFT code, 2 runs (5 to 14 atoms): 7 to 17 s each on 16 vCPUs (AMD EPYC).", "r²SCAN+rVV10 relaxation of a slab in our DFT code, 4 runs (105 to 273 atoms): 162 to 2,753 s each on 16 vCPUs (AMD EPYC, Intel Xeon).", "r²SCAN+rVV10 single point of a slab in our DFT code, 3 runs (105 to 273 atoms): 46 to 363 s each on 16 vCPUs (AMD EPYC, Intel Xeon)."]}